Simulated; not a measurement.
{"reaction": "AlCl3 + Si2H6 → AlHCl2 + SiH3SiH2Cl", "what": "Exchange of ligands in the gas: Cl on Al changes places with H on the Si of Si2H6.", "about": "One reaction of two uncharged molecules in the gas. The first is a precursor for atomic layer or chemical vapour deposition, a fragment of one or the product of its earlier exchanges, and the other a co-reactant, etchant, by-product or radical that it may meet. Such reactions run where doses overlap, and are only analogues of those on a surface. The reaction was listed by rule, so the same pair may react faster in another way, and its molecules may never have been made. Each is taken as a monomer, though some, such as BH3 and many of Al's, dimerise. Formulas show which atoms are joined, and no multiple bonds.", "method": {"program": "PySCF 2.15.1, in Gaussian basis sets with density fitting. Elements beyond Kr have scalar-relativistic core potentials, and lighter ones no relativity.", "search": "The learned potential OrbMol-v2 searched each molecule's shapes, conformers and spins. It sought the path from random guesses with the bonds half made, and by drawing the free molecules together, and followed each saddle down on both sides. Isomers of one complex are taken to interconvert freely.", "structures": "The lowest few forms of each molecule and the lowest path's saddles were relaxed in ωB97X-D3(BJ), in def2-TZVP with def2-SVP on C and H. So were that path's intermediates, and the reactants' complex and the deepest one where the potential binds them by over 34 kJ/mol, in one whole spin. That functional also gave the harmonic vibrations (by finite differences), the dipoles, the Mayer bond orders and the Hirshfeld charges, whose free atoms are spherical, spin-restricted Hartree–Fock ones.", "energies": "Single points on those structures in def2-TZVPD, with no counterpoise correction. ωB97M-V is the main method, and each molecule has the spin that is lowest in it. Open shells are unrestricted, and so is a singlet saddle, pair's complex or molecule with a partly filled d shell, where ωB97X-D3(BJ) finds that lower. Those states were tested for stability only in that functional, from which the others start. The d⁰ molecules of Cr, Ru and Os were tested too, unless a doubt says otherwise, but are taken as open shells only where all four functionals prefer that by 8 kJ/mol or more, since exact exchange favours it. Other singlet molecules are restricted and untested. r²SCAN has no exact exchange, and usually puts barriers too low. Spin–orbit coupling is left out, but for the levels of free O, OH and halogen atoms, which are from separate first-order PBE0 runs in our DFT code.", "CCSD(T)": "On restricted Hartree–Fock orbitals with a frozen core, in def2-TZVPP, plus MP2's change on going to def2-QZVPP. It isn't extrapolated to a complete basis. Transition metals' outer s and p shells, and the d shells of Ga to Br and In to I, are correlated in these valence bases with no counterpoise correction, which overbinds their saddles and complexes (by up to 26 kJ/mol, or 39%, in a few tests in MP2).", "thermal_terms": "Ideal gases at 1 bar, of rigid rotors with unscaled harmonic vibrations, each in one conformer. The entropy of modes under about 100 cm⁻¹ is damped by Grimme's formula. All the methods share these terms.", "rates": "Transition-state theory from the free reactants over each saddle, with Eckart's tunnelling. That is in series with their meeting, as hard spheres 5 Å across, and with the products' parting, by detailed balance with such a meeting (or for a single product, with its falling apart at kT/h). They're forward rates, in the limit of high pressure, with any complex in a steady state. An error of 10 kJ/mol changes one eightfold at 300 °C. The shared entropies' error can be tenfold too, and isn't in the spread."}, "known_errors": ["Against measurements on small molecules, ωB97M-V missed three of our five marks. Its reaction enthalpies are off by 7 kJ/mol on average (8%) in 27 cases with no transition metal, which passed, and by 20 (24%) in 14 with one, which missed. Its 16 rates of abstraction are off threefold on average, which passed. Its 12 other rates are off twentyfold, and their changes between like cases by 106%, which missed. The worst are its only two of transition metals: Ti(NMe2)4 with NH3 is ten million times too slow, for no known reason, and Fe(CO)4 with H2, which changes spin, 20,000 times too fast. Its 20 activation energies are off by 7 kJ/mol (42%), which missed. In that order CCSD(T), which lacks that Ti case, is off by 6%, 16%, elevenfold, eightfold and 21%. Four more cases have no calculated rate. Nearly all the rates are of silanes and germanes, and none is of Mo, W, Ru, Rh or Ir, nor of an exchange between centres, a silylation, an addition to an oxo or a transfer of O.", "In 47 random cases with a rate, most of them small, a separate search from other random starts gave one over ten times higher in 1 (2%), by 300,000 times, and over ten times lower in 2.", "DFT refines only the potential's lowest saddle for a stage, unless that fails. "], "molecules": {"AlCl3": {"spin": "singlet", "reacting_bonds": ["Al–Cl 2.07 Å, order 1.27"], "charges_e": ["Al +0.54"], "dipole_D": 0.0, "symmetry_number": 6}, "Si2H6": {"spin": "singlet", "reacting_bonds": ["Si–H 1.49 Å, order 0.95"], "charges_e": ["Si +0.20"], "dipole_D": 0.0, "symmetry_number": 6}, "AlHCl2": {"spin": "singlet", "reacting_bonds": ["Al–H 1.56 Å, order 0.96"], "charges_e": ["Al +0.54"], "dipole_D": 1.08, "symmetry_number": 2}, "SiH3SiH2Cl": {"spin": "singlet", "reacting_bonds": ["Si–Cl 2.06 Å, order 1.11"], "charges_e": ["Si +0.25"], "dipole_D": 1.44, "symmetry_number": 1}}, "reaction_enthalpy_at_298_K_kJ_mol": {"ωB97M-V": 58.5, "PW6B95-D3(BJ)": 59.2, "PBE0-D3(BJ)": 59.0, "r²SCAN-D4": 63.6, "CCSD(T)": 63.1, "range": "5.1 kJ/mol, 8% of their mean size", "signs": "agree"}, "of_which_zero_point_kJ_mol": -1.0, "reaction_entropy_at_298_K_J_mol_K": 22.9, "ωB97M-V_reaction_free_energy_at_1_bar_kJ_mol": {"100 °C": 50.1, "200 °C": 47.9, "300 °C": 45.8, "400 °C": 43.7}, "paths": [{"whole_spin": "singlet", "tries": 192, "path": "The lowest found. A lower one may exist.", "stages": [{"saddle_between": "the reactants' complex and the products' complex, by descents in DFT", "imaginary_mode_cm-1": "261i", "enthalpy_over_the_free_reactants_at_298_K_kJ_mol": {"ωB97M-V": 61.7, "PW6B95-D3(BJ)": 51.8, "PBE0-D3(BJ)": 49.3, "r²SCAN-D4": 55.6, "CCSD(T)": 70.0, "range": "20.7 kJ/mol, 36% of their mean size", "signs": "agree"}, "of_which_zero_point_kJ_mol": 5.7, "entropy_at_298_K_J_mol_K": -155.7, "parting": ["Al–Cl 2.21 Å, order 0.77", "Si–H 1.77 Å, order 0.40"], "forming": ["Al–H 1.64 Å, order 0.52", "Si–Cl 2.40 Å, order 0.56"], "other_bonds_between_the_two": ["Al–Si 2.89 Å, order 0.18"], "charge_on_the_first_reactants_atoms_e": -0.05, "structure_Å": "Al 0.00 0.00 0.00; Cl 1.06 0.48 1.87; Cl -2.05 0.33 0.13; Cl 1.09 0.66 -1.66; Si 3.30 -1.92 -0.16; H 2.70 -2.36 -1.44; H 4.30 -2.91 0.31; H 3.94 -0.59 -0.30; Si 1.67 -1.82 1.51; H 2.34 -1.64 2.82; H 0.86 -3.04 1.72; H 0.39 -1.57 0.31"}], "lowest_complexes_found": [{"what": "the reactants' complex", "enthalpy_over_the_free_reactants_at_298_K_kJ_mol": {"ωB97M-V": -31.3, "PW6B95-D3(BJ)": -37.1, "PBE0-D3(BJ)": -35.8, "r²SCAN-D4": -31.0, "range": "6.1 kJ/mol, 18% of their mean size", "signs": "agree"}, "entropy_at_298_K_J_mol_K": -140.3, "parting": ["Al–Cl 2.09 Å, order 1.17", "Si–H 1.52 Å, order 0.68"], "forming": ["Al–H 1.85 Å, order 0.27", "Si–Cl 3.44 Å, order 0.03"], "other_bonds_between_the_two": ["Al–Si 3.02 Å, order 0.17"], "charge_on_the_first_reactants_atoms_e": -0.15}]}], "rates": {"°C": [100, 200, 300, 400], "log10_rate_constant_cm3_per_molecule_and_s": {"ωB97M-V": [-23.3, -21.3, -20.1, -19.1], "PW6B95-D3(BJ)": [-21.9, -20.3, -19.2, -18.4], "PBE0-D3(BJ)": [-21.5, -20.0, -18.9, -18.2], "r²SCAN-D4": [-22.4, -20.7, -19.5, -18.7], "CCSD(T)": [-24.4, -22.2, -20.8, -19.8], "range": [2.9, 2.2, 1.9, 1.6]}, "ωB97M-V_log10_chance_per_collision": [-13.8, -11.9, -10.7, -9.8], "ωB97M-V_limited_at_300_°C_by": "a saddle", "ωB97M-V_tunnelling_factor_at_the_highest_saddle": [1.0, 1.0, 1.0, 1.0]}, "run_times": ["search over shapes, conformers and spins, with the learned potential OrbMol-v2, 4 runs (4 to 8 atoms): 12 to 16 s each on 4 vCPUs (AMD EPYC, Intel Xeon).", "ωB97X-D3(BJ) relaxations and vibrations, and single points in four functionals, in PySCF, 4 runs (4 to 8 atoms): 53 to 114 s each on 4 vCPUs (AMD EPYC, Intel Xeon).", "search for a reaction's path, with the learned potential OrbMol-v2, 2 runs (12 atoms): 215 to 222 s each on 16 vCPUs (AMD EPYC, Intel Xeon).", "ωB97X-D3(BJ) saddle search and vibrations, and single points in four functionals, in PySCF (12 atoms): 1,011 s on 8 vCPUs (AMD EPYC).", "ωB97X-D3(BJ) relaxation of a complex, its vibrations, and single points in four functionals, in PySCF (12 atoms): 471 s on 8 vCPUs (AMD EPYC).", "CCSD(T) in a triple-zeta basis, and MP2 in that and a quadruple-zeta one, in PySCF (12 atoms): 967 s on 16 vCPUs (AMD EPYC).", "CCSD(T) in a triple-zeta basis, and MP2 in that and a quadruple-zeta one, in PySCF, 4 runs (4 to 8 atoms): 31 to 179 s each on 4 vCPUs (AMD EPYC)."]}